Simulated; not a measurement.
{"reaction": "MoCp(CO)2(NO) + SiH4 → Mo(SiH3)(CO)2(NO) + CpH", "what": "Silylation in the gas: the SiH3 of SiH4 takes the place of Cp on Mo, and that leaves with its H.", "abbreviations": {"CpH": "cyclopentadiene, C5H6", "Cp": "cyclopentadienyl, C5H5"}, "about": "One reaction of two uncharged molecules in the gas. The first is a precursor for atomic layer or chemical vapour deposition, a fragment of one or the product of its earlier exchanges, and the other a co-reactant, etchant, by-product or radical that it may meet. Such reactions run where doses overlap, and are only analogues of those on a surface. The reaction was listed by rule, so the same pair may react faster in another way, and its molecules may never have been made. Each is taken as a monomer, though some, such as BH3 and many of Al's, dimerise. Formulas show which atoms are joined, and no multiple bonds.", "method": {"program": "PySCF 2.15.1, in Gaussian basis sets with density fitting. Elements beyond Kr have scalar-relativistic core potentials, and lighter ones no relativity.", "search": "The learned potential OrbMol-v2 searched each molecule's shapes, conformers and spins. It sought the path from random guesses with the bonds half made, and by drawing the free molecules together, and followed each saddle down on both sides. Isomers of one complex are taken to interconvert freely.", "structures": "The lowest few forms of each molecule and the lowest path's saddles were relaxed in ωB97X-D3(BJ), in def2-TZVP with def2-SVP on C and H. So were that path's intermediates, and the reactants' complex and the deepest one where the potential binds them by over 34 kJ/mol, in one whole spin. That functional also gave the harmonic vibrations (by finite differences), the dipoles, the Mayer bond orders and the Hirshfeld charges, whose free atoms are spherical, spin-restricted Hartree–Fock ones.", "energies": "Single points on those structures in def2-TZVPD, with no counterpoise correction. ωB97M-V is the main method, and each molecule has the spin that is lowest in it. Open shells are unrestricted, and so is a singlet saddle, pair's complex or molecule with a partly filled d shell, where ωB97X-D3(BJ) finds that lower. Those states were tested for stability only in that functional, from which the others start. The d⁰ molecules of Cr, Ru and Os were tested too, unless a doubt says otherwise, but are taken as open shells only where all four functionals prefer that by 8 kJ/mol or more, since exact exchange favours it. Other singlet molecules are restricted and untested. r²SCAN has no exact exchange, and usually puts barriers too low. Spin–orbit coupling is left out, but for the levels of free O, OH and halogen atoms, which are from separate first-order PBE0 runs in our DFT code.", "CCSD(T)": "On restricted Hartree–Fock orbitals with a frozen core, in def2-TZVPP, plus MP2's change on going to def2-QZVPP. It isn't extrapolated to a complete basis. Transition metals' outer s and p shells, and the d shells of Ga to Br and In to I, are correlated in these valence bases with no counterpoise correction, which overbinds their saddles and complexes (by up to 26 kJ/mol, or 39%, in a few tests in MP2).", "thermal_terms": "Ideal gases at 1 bar, of rigid rotors with unscaled harmonic vibrations, each in one conformer. The entropy of modes under about 100 cm⁻¹ is damped by Grimme's formula. All the methods share these terms.", "rates": "Transition-state theory from the free reactants over each saddle, with Eckart's tunnelling. That is in series with their meeting, as hard spheres 5 Å across, and with the products' parting, by detailed balance with such a meeting (or for a single product, with its falling apart at kT/h). They're forward rates, in the limit of high pressure, with any complex in a steady state. An error of 10 kJ/mol changes one eightfold at 300 °C. The shared entropies' error can be tenfold too, and isn't in the spread."}, "known_errors": ["Against measurements on small molecules, ωB97M-V missed three of our five marks. Its reaction enthalpies are off by 7 kJ/mol on average (8%) in 27 cases with no transition metal, which passed, and by 20 (24%) in 14 with one, which missed. Its 16 rates of abstraction are off threefold on average, which passed. Its 12 other rates are off twentyfold, and their changes between like cases by 106%, which missed. The worst are its only two of transition metals: Ti(NMe2)4 with NH3 is ten million times too slow, for no known reason, and Fe(CO)4 with H2, which changes spin, 20,000 times too fast. Its 20 activation energies are off by 7 kJ/mol (42%), which missed. In that order CCSD(T), which lacks that Ti case, is off by 6%, 16%, elevenfold, eightfold and 21%. Four more cases have no calculated rate. Nearly all the rates are of silanes and germanes, and none is of Mo, W, Ru, Rh or Ir, nor of an exchange between centres, a silylation, an addition to an oxo or a transfer of O.", "In 47 random cases with a rate, most of them small, a separate search from other random starts gave one over ten times higher in 1 (2%), by 300,000 times, and over ten times lower in 2.", "DFT refines only the potential's lowest saddle for a stage, unless that fails. "], "molecules": {"MoCp(CO)2(NO)": {"spin": "singlet", "reacting_bonds": ["Mo–C 2.34 Å, order 0.40; summed over that group's 5 donor atoms, 1.78"], "charges_e": ["Mo +0.36"], "dipole_D": 3.64, "symmetry_number": 1}, "SiH4": {"spin": "singlet", "reacting_bonds": ["H–Si 1.48 Å, order 0.96"], "dipole_D": 0.0, "symmetry_number": 12}, "Mo(SiH3)(CO)2(NO)": {"spin": "singlet", "reacting_bonds": ["Mo–Si 2.42 Å, order 0.96"], "charges_e": ["Mo +0.34"], "dipole_D": 2.17, "symmetry_number": 1}, "CpH": {"spin": "singlet", "reacting_bonds": ["H–C 1.11 Å, order 0.92"], "dipole_D": 0.49, "symmetry_number": 2}}, "reaction_enthalpy_at_298_K_kJ_mol": {"ωB97M-V": 270.2, "PW6B95-D3(BJ)": 265.4, "PBE0-D3(BJ)": 257.1, "r²SCAN-D4": 261.8, "CCSD(T)": 280.6, "range": "23.5 kJ/mol, 9% of their mean size", "signs": "agree"}, "of_which_zero_point_kJ_mol": 0.8, "ωB97M-V_reaction_free_energy_at_1_bar_kJ_mol": {"100 °C": 254.7, "200 °C": 250.2, "300 °C": 245.6, "400 °C": 240.9}, "paths": [{"whole_spin": "singlet", "tries": 88, "path": "The lowest found. A lower one may exist.", "stages": [{"saddle_between": "the reactants' complex and the products' complex, by descents in DFT", "imaginary_mode_cm-1": "199i", "enthalpy_over_the_free_reactants_at_298_K_kJ_mol": {"ωB97M-V": 229.7, "PW6B95-D3(BJ)": 226.5, "PBE0-D3(BJ)": 217.4, "r²SCAN-D4": 221.1, "range": "12.3 kJ/mol, 5% of their mean size", "signs": "agree"}, "of_which_zero_point_kJ_mol": 4.0, "entropy_at_298_K_J_mol_K": -157.7, "parting": ["Mo–C 2.26 Å, order 0.48; summed over that group's 5 donor atoms, 1.72", "H–Si 2.69 Å, order 0.00"], "forming": ["Mo–Si 2.53 Å, order 0.86", "H–C 1.17 Å, order 0.78"], "other_bonds_between_the_two": ["Mo–H 2.05 Å, order 0.17"], "charge_on_the_first_reactants_atoms_e": 0.1, "spin_on_them": 0.02, "structure_Å": "Mo 0.00 0.00 0.00; C -2.00 1.03 0.22; H -2.22 1.99 -0.24; C -1.60 0.82 1.55; H -1.37 1.60 2.28; C -1.62 -0.60 1.82; H -1.30 -1.05 2.75; C -1.99 -1.29 0.69; H -2.09 -2.38 0.59; C -2.29 -0.31 -0.41; H -3.23 -0.42 -0.98; C 1.38 1.36 0.27; O 2.20 2.13 0.49; C 1.16 -1.06 -1.24; O 1.83 -1.64 -1.96; N 1.19 -0.86 1.43; O 2.36 -0.86 1.65; Si 0.06 1.56 -1.98; H 0.06 3.02 -1.63; H 1.18 1.37 -2.95; H -1.20 1.36 -2.77; H -1.53 -0.49 -1.28"}], "lowest_complexes_found": [{"what": "the products' complex", "enthalpy_over_the_free_reactants_at_298_K_kJ_mol": {"signs": "agree"}, "entropy_at_298_K_J_mol_K": -158.2, "parting": ["Mo–C 2.27 Å, order 0.48; summed over that group's 5 donor atoms, 2.07", "H–Si 2.98 Å, order 0.00"], "forming": ["Mo–Si 2.55 Å, order 0.66", "H–C 1.10 Å, order 0.94"], "other_bonds_between_the_two": ["C–Si 2.62 Å, order 0.29"], "charge_on_the_first_reactants_atoms_e": 0.05}]}], "rates": {"°C": [100, 200, 300, 400], "log10_rate_constant_cm3_per_molecule_and_s": {"ωB97M-V": [-46.8, -39.7, -35.1, -31.8], "PW6B95-D3(BJ)": [-46.3, -39.3, -34.8, -31.5], "PBE0-D3(BJ)": [-45.0, -38.3, -33.9, -30.8], "r²SCAN-D4": [-45.6, -38.7, -34.3, -31.1], "range": [1.8, 1.4, 1.2, 1.0]}, "ωB97M-V_log10_chance_per_collision": [-37.4, -30.4, -25.8, -22.5], "ωB97M-V_limited_at_300_°C_by": "a saddle", "ωB97M-V_tunnelling_factor_at_the_highest_saddle": [1.0, 1.0, 1.0, 1.0]}, "notes_on_the_results": {"doubts": ["In the product an atom bridges the metal and a Si (Si–H 1.65 Å, order 0.61), which its formula doesn't show."]}, "run_times": ["search over shapes, conformers and spins, with the learned potential OrbMol-v2, 4 runs (5 to 17 atoms): 13 to 121 s each on 4 vCPUs (AMD EPYC, Intel Xeon).", "ωB97X-D3(BJ) relaxations and vibrations, and single points in four functionals, in PySCF (17 atoms): 5,195 s on 8 vCPUs (AMD EPYC).", "ωB97X-D3(BJ) relaxations and vibrations, and single points in four functionals, in PySCF, 2 runs (5 to 11 atoms): 24 to 154 s each on 4 vCPUs (AMD EPYC).", "ωB97X-D3(BJ) relaxations and vibrations, and single points in four functionals, in PySCF (11 atoms): 2,387 s on 16 vCPUs (AMD EPYC).", "search for a reaction's path, with the learned potential OrbMol-v2 (22 atoms): 918 s on 16 vCPUs (Intel Xeon).", "ωB97X-D3(BJ) saddle search and vibrations, and single points in four functionals, in PySCF (22 atoms): 15,995 s on 16 vCPUs (Intel Xeon).", "ωB97X-D3(BJ) relaxation of a complex, its vibrations, and single points in four functionals, in PySCF (22 atoms): 3,379 s on 16 vCPUs (Intel Xeon).", "CCSD(T) in a triple-zeta basis, and MP2 in that and a quadruple-zeta one, in PySCF (17 atoms): 10,282 s on 32 vCPUs (AMD EPYC).", "CCSD(T) in a triple-zeta basis, and MP2 in that and a quadruple-zeta one, in PySCF (5 atoms): 38 s on 4 vCPUs (AMD EPYC).", "CCSD(T) in a triple-zeta basis, and MP2 in that and a quadruple-zeta one, in PySCF (11 atoms): 2,039 s on 16 vCPUs (AMD EPYC).", "CCSD(T) in a triple-zeta basis, and MP2 in that and a quadruple-zeta one, in PySCF (11 atoms): 295 s on 8 vCPUs (AMD EPYC)."]}